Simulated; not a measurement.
{"formula": "Fr2KZrOF5", "space_group": "I4mm", "property": "Bader charges", "method": {"name": "r²SCAN, with Bader's analysis of the density", "program": "our DFT code", "known_error": "In our tests on over 100 crystals, our DFT code's and VASP's mean charges of an element differed by 0.01 e in the median, and by about 0.3 e at most, in perchlorates, where our DFT code's match a calculation with all the electrons."}, "notes": ["A Bader charge is not an oxidation state: in a salt it's usually smaller, and in an alloy it also counts how the atoms share the space.", "Our own script averages the atoms' charges, and gives any maximum of the density on a bond between two like atoms of a non-metal or metalloid to those atoms.", "The values leave out spin–orbit coupling.", "The remaining notes are on the crystal's structure and ground state.", "Nearly all the compounds of Fr from which the hull is built are copies of like elements' compounds, so a missing competing phase is likelier than usual.", "The gap of a halide in r²SCAN is typically 25 to 35% too narrow, by our tests."], "structure": {"cell": {"a": 6.62, "c": 9.424}, "sites": [["Fr", "4b", 0, 0.5, 0], ["K", "2a", 0, 0, 0.2438], ["Zr", "2a", 0, 0, 0.7633], ["O", "2a", 0, 0, 0.9607], ["F", "2a", 0, 0, 0.5275], ["F", "8c", 0.2205, 0.2205, 0.7399]], "relaxed_in": "r²SCAN", "starting_structure": "a guess, made by putting other elements into another crystal's structure, with its cell estimated from like compounds, by learned potentials and a fit to DFT's volumes"}, "values": {"mean_charges_e": {"Fr": 0.92, "K": 0.89, "Zr": 2.71, "O": -1.29, "F": -0.83}, "mean_basin_volumes_Å3": {"Fr": 38.7, "K": 18.8, "Zr": 10.2, "O": 18.6, "F": 16.3}}, "ground_state": {"method": "r²SCAN", "program": "our DFT code", "energy_above_hull_meV_per_atom": 0, "magnetic_order": "none"}, "run_times": {"this_property": ["Our DFT code, r²SCAN single point with Bader charges (10 atoms, 200 k-points): 41 s on 4 vCPUs (Intel Xeon)."]}}